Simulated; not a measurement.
{"formula": "La2Y2Si2O", "space_group": "I4/mmm", "property": "magnetic ground state among collinear orders", "method": {"name": "r²SCAN", "program": "dft", "known_error": "On metals with no moment on V to Ni or in an f shell in our tests, it told rightly whether a magnet has a net moment or is an antiferromagnet in 4 of 7, gave moments to 7 of 18 that have no magnetic order, and made weak magnets' moments several times too large. Its competing phases and elements may have used any of our builds. Put on one zero, their energies agreed within 0.13 meV per atom in nine of ten, but about one magnetic run in fifty ended in another state."}, "notes": ["The moments are spins alone, and a site's is that within a sphere whose radius is about 0.4 of its atom's shortest bond.", "The polarisation is averaged over about 0.1 eV.", "r²SCAN can give a metal moments that are too large, or that the real one lacks, and can choose the wrong order."], "caution": "Some of these results are doubtful; see the notes after them.", "structure": {"cell": {"a": 4.542, "c": 16.468}, "sites": [["La", "4e", 0, 0, 0.1777], ["Y", "4c", 0, 0.5, 0], ["Si", "4e", 0, 0, 0.3737], ["O", "2a", 0, 0, 0]], "relaxed_in": "r²SCAN", "starting_structure": "a guess, made by putting other elements into another crystal's structure, and relaxing or resizing it with learned potentials"}, "values": {"magnetic_order": "ferromagnetic", "kind_of_order_is_decided_in_this_method": true, "net_moment_μB_per_formula_unit": 1.47, "magnetisation_T": 0.1, "site_moments_μB": {"La": 0.19, "Y": 0.03}, "spin_polarisation_at_fermi_level_percent": 42, "list_of_orders": [{"order": "parallel spins", "energy_meV_per_magnetic_atom": 0}, {"order": "spins opposed in all of the La–La pairs at 5.85 Å", "energy_meV_per_magnetic_atom": 9.0}, {"order": "no moments", "energy_meV_per_magnetic_atom": 73}]}, "ground_state": {"method": "r²SCAN", "program": "dft", "energy_above_hull_meV_per_atom": 0}, "notes_on_the_results": {"notes": ["By their coarse meshes of k-points, the list's energies can be several meV off.", "The pairs that O bridges at over 140° are La–O–La at 5.85 Å (180°).", "This is the lowest state found from nine collinear starts. The list's distances and energies, per La, are from rougher runs with fewer k-points, on the structure relaxed from parallel spins. With the two compared states relaxed and with the full k-points, the best other state lies 7.6 meV per La higher. Most of the moment lies outside the spheres of the atoms that count as magnetic, so these energies aren't couplings between those atoms' spins."]}}